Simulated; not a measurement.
{"material": "amorphous La₅₅Si₃₆Ti₉ oxide", "family": "silicate, aluminate and oxynitride glasses", "design": {"Al": 0, "Mg": 0, "Sr": 0, "La": 55, "Y": 0, "Sc": 0, "Ta": 0, "Ti": 9, "nitrogen": 0}, "nominal_atomic_percent": {"La": 20.18, "Si": 13.21, "Ti": 3.3, "O": 63.3}, "method": "One small cell of this glass, which a learned potential quenched from the melt. r²SCAN in the DFT code relaxed the atoms without spin, in a cell whose volume the potential had set, and HSE06 was run on the result. A gap lies between a cell's highest filled and lowest empty levels at Γ, so tail and defect states count. The formation energy is from the elements' crystals and O₂ and N₂ molecules, with no correction. The quench is many orders of magnitude faster than any real melt's, and the glass has no hydrogen or pores, so a deposited film may be denser or lighter. This composition may crystallise or unmix when it is really melted.", "check_against_measurements": "None of these values has been checked against measurements.", "atoms_in_the_cell": {"La": 16, "O": 50, "Si": 10, "Ti": 3}, "shows_crystalline_order": false, "formation_energy_ev_per_atom": -3.433, "r2scan_gap_ev": 4.007, "hse06_gap_ev": 5.292, "relaxation": {"converged": true, "steps": 8, "energy_change_ev": -0.163, "largest_force_left_ev_per_angstrom": 0.069}, "structure_from_the_learned_potential": {"cubic_cell_side_angstrom": 10.52, "positions_angstrom": {"La": [[2.525, 8.111, 4.452], [4.482, 1.376, 7.167], [2.08, 10.14, 0.71], [4.72, 0.579, 3.456], [8.545, 6.013, 10.147], [10.234, 2.395, 1.713], [6.004, 8.705, 6.254], [7.884, 1.99, 8.947], [2.726, 4.088, 4.027], [7.803, 2.155, 4.901], [4.764, 4.955, 8.407], [0.805, 5.603, 7.136], [9.748, 5.852, 3.666], [5.598, 9.343, 10.123], [10.089, 9.157, 6.944], [6.173, 7.353, 2.726]], "O": [[3.649, 2.655, 2.291], [9.128, 10.431, 8.606], [2.403, 5.978, 0.564], [7.374, 5.556, 1.723], [2.537, 8.214, 1.996], [3.074, 9.398, 9.202], [6.027, 10.353, 8.133], [6.357, 9.705, 2.09], [5.934, 2.9, 8.149], [4.846, 8.838, 4.244], [9.786, 7.853, 8.942], [9.13, 6.433, 6.157], [0.054, 8.827, 4.475], [8.233, 9.535, 5.382], [9.193, 1.982, 6.811], [8.757, 3.657, 3.222], [4.384, 7.489, 7.89], [1.776, 7.96, 7.17], [10.254, 6.38, 1.241], [7.643, 8.199, 0.012], [6.209, 6.476, 4.946], [2.481, 4.473, 8.243], [5.734, 3.344, 0.795], [0.96, 2.096, 3.598], [1.044, 2.106, 8.119], [4.487, 0.82, 0.714], [8.45, 7.832, 3.298], [8.842, 10.47, 2.983], [0.999, 4.476, 2.328], [2.34, 10.383, 3.659], [3.121, 1.852, 5.115], [4.617, 4.555, 5.967], [1.384, 1.825, 0.246], [0.81, 0.809, 5.873], [3.604, 3.042, 10.01], [9.08, 4.67, 8.091], [3.652, 9.624, 6.589], [3.765, 6.16, 2.923], [0.669, 3.562, 5.932], [6.115, 3.948, 3.811], [0.551, 4.353, 10.256], [6.972, 6.211, 7.942], [7.938, 0.404, 0.396], [10.434, 9.716, 0.662], [1.34, 6.038, 4.821], [7.367, 4.416, 5.99], [4.705, 7.314, 0.701], [8.378, 3.363, 0.512], [5.893, 0.997, 5.396], [7.005, 1.661, 2.602]], "Si": [[0.276, 2.2, 6.683], [3.176, 8.595, 7.781], [3.363, 6.899, 1.52], [4.357, 2.47, 0.842], [7.553, 0.261, 1.958], [8.12, 5.483, 7.041], [5.973, 4.888, 5.134], [1.773, 1.099, 4.543], [0.947, 5.362, 0.969], [9.057, 9.15, 4.001]], "Ti": [[7.198, 3.757, 1.961], [9.133, 9.268, 10.042], [1.792, 3.133, 9.467]]}}, "structure_relaxed_by_dft": {"cubic_cell_side_angstrom": 10.52, "positions_angstrom": {"La": [[2.503, 8.102, 4.425], [4.437, 1.472, 7.205], [2.067, 10.141, 0.657], [4.693, 0.594, 3.463], [8.601, 5.997, 10.144], [10.193, 2.242, 1.692], [5.979, 8.775, 6.239], [7.757, 1.917, 8.971], [2.724, 4.082, 3.97], [7.807, 2.167, 4.929], [4.785, 5.031, 8.409], [0.825, 5.592, 7.144], [9.739, 5.807, 3.664], [5.589, 9.331, 10.135], [10.065, 9.081, 6.948], [6.147, 7.314, 2.752]], "O": [[3.685, 2.679, 2.254], [8.959, 10.279, 8.571], [2.43, 5.93, 0.587], [7.386, 5.526, 1.71], [2.535, 8.226, 1.944], [3.016, 9.391, 9.179], [5.992, 0.015, 8.252], [6.316, 9.662, 2.123], [5.97, 2.985, 8.11], [4.826, 8.824, 4.249], [9.907, 7.86, 9.053], [9.152, 6.522, 6.169], [0.036, 8.774, 4.465], [8.236, 9.514, 5.381], [9.2, 1.945, 6.882], [8.754, 3.586, 3.194], [4.409, 7.55, 7.886], [1.808, 7.948, 7.112], [10.305, 6.394, 1.258], [7.656, 8.169, 10.515], [6.187, 6.519, 4.984], [2.532, 4.454, 8.201], [5.792, 3.237, 0.754], [0.916, 2.068, 3.605], [1.091, 2.083, 8.15], [4.454, 0.785, 0.696], [8.429, 7.792, 3.295], [8.811, 10.423, 2.982], [0.983, 4.414, 2.29], [2.322, 10.378, 3.68], [3.109, 1.879, 5.078], [4.656, 4.568, 5.991], [1.461, 1.928, 0.295], [0.824, 0.791, 5.904], [3.659, 3.012, 9.948], [9.144, 4.758, 8.063], [3.666, 9.678, 6.597], [3.735, 6.195, 2.946], [0.647, 3.535, 5.96], [6.107, 4.015, 3.806], [0.569, 4.43, 10.171], [7.014, 6.243, 7.956], [7.868, 0.387, 0.431], [10.396, 9.993, 0.622], [1.336, 5.992, 4.802], [7.425, 4.475, 5.971], [4.706, 7.276, 0.705], [8.413, 3.354, 0.5], [5.891, 0.98, 5.433], [6.965, 1.62, 2.646]], "Si": [[0.279, 2.173, 6.731], [3.172, 8.621, 7.751], [3.358, 6.897, 1.518], [4.376, 2.435, 0.809], [7.497, 0.227, 1.992], [8.155, 5.546, 7.034], [5.999, 4.924, 5.148], [1.758, 1.099, 4.553], [0.96, 5.337, 0.961], [9.041, 9.103, 4.003]], "Ti": [[7.231, 3.744, 1.925], [9.137, 9.247, 10.051], [1.824, 3.157, 9.477]]}}, "run_times": ["a learned potential's quench at 7 K/ps in LAMMPS, 4 melts to a run, 4 runs (398 to 403 atoms): 4,242 to 4,432 s each on 4 vCPUs (AMD EPYC).", "a learned potential's quench of 6 small cells in LAMMPS (79 atoms): 275 s on 4 vCPUs (AMD EPYC).", "r²SCAN relaxation, 6 runs (79 to 82 atoms): 50 to 158 s each on 16 vCPUs (AMD EPYC, Intel Xeon).", "r²SCAN single point, 6 runs (79 to 82 atoms): 7 to 11 s each on 16 vCPUs (AMD EPYC, Intel Xeon).", "HSE06 single point, 6 runs (79 to 82 atoms): 23 to 36 s each on 16 vCPUs (AMD EPYC)."]}